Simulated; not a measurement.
{"series": "Ordered monolayers: R–COOH → RCOO* + H*; bare rutile GeO₂(110); 2.80 molecules per nm²", "what_changes": "the tail", "about": "These values are gathered from the members' own records, and the series may have further members that aren't given here. A pair of members is compared in the methods that have both. The methods disagree on it if two put it in opposite orders, each by more than any stated margin, and it's otherwise too close to tell if one is within that margin. Signs are counted likewise. A percentage is null where the mean size is within the margin. Agreement between methods doesn't show that they're right.", "quantities": [{"quantity": "the energy of the equation, per molecule, in eV", "methods_and_checks": ["Plane-wave PAW DFT in VASP 6.6.1, at 0 K with no vibrations. rev-vdW-DF2 relaxed the structures, and r²SCAN+rVV10, optB88-vdW and BEEF-vdW are single points on those. These calculations missed our marks against measured monolayers, as their changes of work function are off by 69 to 87%, mostly too negative, and their energies are unchecked. A second, harder search of 55 random layers found a packing over 0.1 eV lower for 3 of them, by up to 0.3 eV (16%). It moved their changes of work function, which depend strongly on the packing, by about 0.14 eV (12%) on average, and by up to 1.6 eV."], "members": [{"member": "R = butyl", "rev-vdW-DF2": -2.37, "r²SCAN+rVV10": -2.76, "optB88-vdW": -2.62, "BEEF-vdW": -1.85}, {"member": "R = phenyl", "rev-vdW-DF2": -2.19, "r²SCAN+rVV10": -2.61, "optB88-vdW": -2.38, "BEEF-vdW": -1.73}, {"member": "R = octyl", "rev-vdW-DF2": -2.52, "r²SCAN+rVV10": -2.91, "optB88-vdW": -2.86, "BEEF-vdW": -1.99}, {"member": "R = 1H,1H,2H,2H-perfluorodecyl", "rev-vdW-DF2": -2.75, "r²SCAN+rVV10": -3.3, "optB88-vdW": -3.35, "BEEF-vdW": -2.49}, {"member": "R = dodecyl", "rev-vdW-DF2": -2.84, "r²SCAN+rVV10": -3.22, "optB88-vdW": -3.31, "BEEF-vdW": -2.31}, {"member": "R = octadecyl", "rev-vdW-DF2": -3.4, "r²SCAN+rVV10": -3.82, "optB88-vdW": -4.1, "BEEF-vdW": -2.63}], "agreement": {"margin": 0.1, "all methods": {"on_each_member's_sign": {"agree": 6, "disagree": 0}, "on_each_pair's_order": {"agree": 14, "disagree": 0, "too_close_to_tell": 1}}, "r²SCAN+rVV10 against rev-vdW-DF2": {"on_each_member's_sign": {"agree": 6, "disagree": 0}, "on_each_pair's_order": {"agree": 14, "disagree": 0, "too_close_to_tell": 1}, "mean_difference": -0.425, "mean_absolute_difference_as_percent_of_the_mean_size": 15.9, "mean_absolute_difference_in_changes_between_members_as_percent_of_their_mean_size": 12.6}, "optB88-vdW against rev-vdW-DF2": {"on_each_member's_sign": {"agree": 6, "disagree": 0}, "on_each_pair's_order": {"agree": 14, "disagree": 0, "too_close_to_tell": 1}, "mean_difference": -0.425, "mean_absolute_difference_as_percent_of_the_mean_size": 15.9, "mean_absolute_difference_in_changes_between_members_as_percent_of_their_mean_size": 48.5}, "BEEF-vdW against rev-vdW-DF2": {"on_each_member's_sign": {"agree": 6, "disagree": 0}, "on_each_pair's_order": {"agree": 14, "disagree": 0, "too_close_to_tell": 1}, "mean_difference": 0.512, "mean_absolute_difference_as_percent_of_the_mean_size": 19.1, "mean_absolute_difference_in_changes_between_members_as_percent_of_their_mean_size": 36.0}}}, {"quantity": "the change of work function, in eV", "methods_and_checks": ["Plane-wave PAW DFT in VASP 6.6.1, at 0 K with no vibrations. rev-vdW-DF2 relaxed the structures, and r²SCAN+rVV10, optB88-vdW and BEEF-vdW are single points on those. These calculations missed our marks against measured monolayers, as their changes of work function are off by 69 to 87%, mostly too negative, and their energies are unchecked. A second, harder search of 55 random layers found a packing over 0.1 eV lower for 3 of them, by up to 0.3 eV (16%). It moved their changes of work function, which depend strongly on the packing, by about 0.14 eV (12%) on average, and by up to 1.6 eV."], "members": [{"member": "R = butyl", "rev-vdW-DF2": -2.46, "r²SCAN+rVV10": -2.53, "optB88-vdW": -2.46, "BEEF-vdW": -2.42}, {"member": "R = phenyl", "rev-vdW-DF2": -3.04, "r²SCAN+rVV10": -3.14, "optB88-vdW": -3.05, "BEEF-vdW": -2.99}, {"member": "R = octyl", "rev-vdW-DF2": -2.6, "r²SCAN+rVV10": -2.69, "optB88-vdW": -2.6, "BEEF-vdW": -2.54}, {"member": "R = 1H,1H,2H,2H-perfluorodecyl", "rev-vdW-DF2": -1.19, "r²SCAN+rVV10": -1.25, "optB88-vdW": -1.18, "BEEF-vdW": -1.13}, {"member": "R = dodecyl", "rev-vdW-DF2": -2.59, "r²SCAN+rVV10": -2.68, "optB88-vdW": -2.59, "BEEF-vdW": -2.53}, {"member": "R = octadecyl", "rev-vdW-DF2": -2.52, "r²SCAN+rVV10": -2.6, "optB88-vdW": -2.52, "BEEF-vdW": -2.47}], "agreement": {"margin": 0.3, "all methods": {"on_each_member's_sign": {"agree": 6, "disagree": 0}, "on_each_pair's_order": {"agree": 9, "disagree": 0, "too_close_to_tell": 6}}, "r²SCAN+rVV10 against rev-vdW-DF2": {"on_each_member's_sign": {"agree": 6, "disagree": 0}, "on_each_pair's_order": {"agree": 9, "disagree": 0, "too_close_to_tell": 6}, "mean_difference": -0.0817, "mean_absolute_difference_as_percent_of_the_mean_size": 3.4, "mean_absolute_difference_in_changes_between_members_as_percent_of_their_mean_size": 2.8}, "optB88-vdW against rev-vdW-DF2": {"on_each_member's_sign": {"agree": 6, "disagree": 0}, "on_each_pair's_order": {"agree": 9, "disagree": 0, "too_close_to_tell": 6}, "mean_difference": 0.0, "mean_absolute_difference_as_percent_of_the_mean_size": 0.1, "mean_absolute_difference_in_changes_between_members_as_percent_of_their_mean_size": 1.0}, "BEEF-vdW against rev-vdW-DF2": {"on_each_member's_sign": {"agree": 6, "disagree": 0}, "on_each_pair's_order": {"agree": 9, "disagree": 0, "too_close_to_tell": 6}, "mean_difference": 0.0533, "mean_absolute_difference_as_percent_of_the_mean_size": 2.2, "mean_absolute_difference_in_changes_between_members_as_percent_of_their_mean_size": 1.4}}}]}